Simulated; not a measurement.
{"material": "I-4 ZnGa₂S₄(100) on Cmc2₁ Zn₂PN₃(100)", "family": "junctions of semiconductors and insulators", "design": {"substrate": "Zn2PN3", "film": "ZnGa2S4", "fit": 1}, "method": "One abrupt interface between two stoichiometric slabs in vacuum, at 0 K, with the film strained to the substrate. Indices are on the axes of each space group's standard setting. Each crystal was relaxed beforehand in r²SCAN+rVV10 in VASP. The learned potential PET-MAD ranked its faces and endings, and with D3 chose the arrangement, and but for magnetic metals and some other magnets set the film's thinning and inner displacements and each slab's far face, which DFT holds as they are. r²SCAN+rVV10 in our DFT code (PAW, 480 eV, dipole correction) relaxed up to 6 Å on each side of the interface, and the same atoms of each slab alone, for up to three pairs of endings. The values are those of the pair with the highest work of separation less the cost of its two cuts, which is the potential's less what the bare slabs gain in DFT. Band edges are those of the unstrained bulk crystals in HSE06, plus any spin–orbit shift from r²SCAN in VASP, lined up by the atoms' potentials in each slab's middle, and followed to the interface along any field there.", "check_against_measurements": {"summary": "The valence offsets were compared with published measurements on 103 pairs, whatever face was measured, and the conduction offsets on 40, many of them derived from measured gaps. They were 0.91 and 0.93 eV off (root mean square). Half of the valence offsets were within 0.38 eV, but 19 missed by over 1 eV, and the worst by 3.9 eV. Sorted afterwards, those with a face that is said to be made neutral by a partly filled plane, or with a warning of a field, did no better than predicting no change, and those with a gap of over 6 eV were about 1.2 eV off. The work and the dipole are unchecked. About a fifth of the library was added after this comparison: most of its magnets, ordered alloys and semimetals, every crystal of over 24 atoms, and those with Pr, Nd or a noble gas.", "properties": {"valence offset": {"bar": "missed, with a mean error in a change of 0.92 eV, against a bar of 0.35 and 1.76 for predicting no change", "least_change_taken_as_resolved": "0.95 eV"}, "conduction offset": {"bar": "missed, with a mean error in a change of 0.70 eV, against a bar of 0.35 and 1.42 for predicting no change", "least_change_taken_as_resolved": "0.95 eV"}}}, "known_limit": "Our DFT code often warns that a k-mesh, which is shifted off Γ, lacks the crystal's symmetry. For 107 bulk crystals with that warning, the HSE06 gaps were within 0.1 eV of VASP's. Its effect on the slabs is untested.", "warnings": ["Nothing tests how far the two crystals would react in time, or whether this interface could be grown. Other faces, endings or oxygen contents can give very different values."], "caution": "Some of these results are doubtful; see the notes after them.", "substrate": {"formula": "Zn2PN3", "space_group": "Cmc2_1", "lattice_lengths_A": [9.309, 5.438, 4.92], "face": "(100)", "cells_in_the_ending": 1, "outer_planes_before_relaxing": "Zn₂N₂, P₂N₂ at 1.5 Å, Zn₂N₂ at 3.0 Å", "on_the_relaxed_bare_face": "each element's outermost atom lies at a depth of 0.0 Å for N, 0.1 Å for Zn and 1.3 Å for P", "hse06_gap_eV": 4.21, "r2scan_rvv10_gap_without_spin_orbit_coupling_eV": 3.13, "spin_orbit_coupling_included": true, "bare_ionisation_energy_eV": 6.09, "bare_electron_affinity_eV": 1.88}, "film": {"formula": "ZnGa2S4", "space_group": "I-4", "lattice_lengths_A": [5.279, 5.279, 10.337], "face": "(100)", "cells_in_the_ending": 1, "outer_planes_before_relaxing": "S₂, ZnGa₂ at 1.4 Å, S₄ at 2.7 Å (the cut goes through a plane of S₄, and leaves it partly filled, with S₂)", "on_the_relaxed_bare_face": "each element's outermost atom lies at a depth of 0.0 Å for S, 1.2 Å for Ga and 1.8 Å for Zn", "note": "The lattice lengths are the unstrained crystal's, and the bare levels the strained film's.", "hse06_gap_eV": 3.57, "r2scan_rvv10_gap_without_spin_orbit_coupling_eV": 2.95, "spin_orbit_coupling_included": true, "bare_ionisation_energy_eV": 7.75, "bare_electron_affinity_eV": 4.17}, "fit": "1 cell of ZnGa₂S₄(100) on 2 of Zn₂PN₃(100), with [010] along [010], in 53.5 Å² and 145 atoms; the film is strained by +3.0% and −4.8% in the plane and +1.6% along its normal", "values": {"valence_offset_eV": -2.41, "conduction_offset_eV": -3.04, "work_of_separation_J_per_m2": 0.41, "shortest_distance_across_A": 2.46, "interface_dipole_eV": -0.75, "alignment": "staggered (type II), with the lower conduction edge in ZnGa₂S₄ and the higher valence edge in Zn₂PN₃"}, "standard_errors": {}, "definitions": {"valence_offset_eV": "The film's valence edge less the substrate's.", "conduction_offset_eV": "The film's conduction edge less the substrate's.", "work_of_separation_J_per_m2": "The energy to part the interface into two relaxed slabs, with the film still strained.", "shortest_distance_across_A": "The shortest distance between an atom of the substrate and one of the film.", "interface_dipole_eV": "How far joining raises the film's levels against the substrate's, from where a common vacuum level puts them."}, "search": ["the learned potential PET-MAD, with D3's dispersion, relaxed 32 placings, and has a work of separation of 0.58 J/m² for this one", "Zn₂PN₃ ends, before relaxing and in one cell of its face, in Zn₂N₂, P₂N₂ at 1.5 Å, Zn₂N₂ at 3.0 Å", "ZnGa₂S₄ ends, before relaxing and in one cell of its face, in S₂, ZnGa₂ at 1.4 Å, S₄ at 2.7 Å (the cut goes through a plane of S₄, and leaves it partly filled, with S₂)"], "other_endings": [], "bonding": "shortest distance across 2.46 Å (S–Zn, the film's atom first); contacts within 1.17 times their covalent radii and 0.7 Å of both atoms' shortest: S–Zn 3.7 per nm² at 2.46–2.49 Å", "structure": {"cell_A": [[0.0, 5.438, 0.0], [-9.84, 0.0, 0.0], [0.0, 0.0, 51.2]], "symbols": "Zn Zn N N P P N N N N Zn Zn Zn Zn N N P P N N N N Zn Zn Zn Zn N N P P N N N N Zn Zn Zn Zn N N P P N N N N Zn Zn Zn Zn N N P P N N N N Zn Zn Zn Zn N N P P N N N N Zn Zn Zn Zn N N P P N N N N Zn Zn Zn Zn N N P P N N N N Zn Zn S S Zn Ga Ga S S S S Zn Ga Ga S S S S Zn Ga Ga S S S S Zn Ga Ga S S S S Zn Ga Ga S S S S Zn Ga Ga S S S S Zn Ga Ga S S", "substrate_atoms": 96, "positions_from_the_learned_potential_A": [[-2.37, 3.49, 6.66], [-9.75, 1.95, 6.65], [-0.47, 3.79, 6.57], [-2.93, 1.64, 6.57], [-2.53, 0.88, 7.92], [-0.07, 4.56, 7.92], [-0.81, 0.65, 7.94], [-3.27, 4.79, 7.94], [-2.92, 1.65, 9.3], [-0.46, 3.79, 9.29], [-9.83, 1.85, 9.52], [-2.45, 3.58, 9.52], [-2.46, 0.87, 11.07], [-0.0, 4.57, 11.07], [-0.47, 1.07, 11.27], [-2.93, 4.37, 11.27], [-2.52, 3.59, 12.62], [-0.06, 1.85, 12.62], [-0.82, 3.36, 12.62], [-3.28, 2.08, 12.62], [-2.93, 4.37, 13.96], [-0.47, 1.07, 13.96], [-0.0, 4.57, 14.15], [-2.46, 0.87, 14.15], [-2.46, 3.58, 15.74], [-0.0, 1.85, 15.74], [-0.47, 3.79, 15.93], [-2.93, 1.65, 15.93], [-2.52, 0.87, 17.27], [-0.06, 4.57, 17.27], [-0.82, 0.64, 17.27], [-3.28, 4.79, 17.27], [-2.94, 1.66, 18.6], [-0.47, 3.78, 18.61], [-0.0, 1.86, 18.83], [-2.46, 3.58, 18.82], [-2.47, 0.87, 20.37], [-0.03, 4.57, 20.42], [-0.48, 1.08, 20.58], [-2.93, 4.37, 20.57], [-2.54, 3.6, 21.96], [-0.09, 1.84, 21.97], [-0.83, 3.38, 21.96], [-3.29, 2.07, 21.92], [-3.0, 4.38, 23.28], [-0.5, 1.05, 23.3], [-9.77, 4.6, 23.53], [-2.38, 0.76, 23.21], [-7.29, 3.49, 6.66], [-4.83, 1.95, 6.65], [-5.39, 3.79, 6.57], [-7.85, 1.64, 6.57], [-7.45, 0.88, 7.92], [-4.99, 4.56, 7.92], [-5.73, 0.65, 7.94], [-8.19, 4.79, 7.94], [-7.84, 1.65, 9.3], [-5.38, 3.79, 9.29], [-4.91, 1.85, 9.52], [-7.37, 3.58, 9.52], [-7.38, 0.87, 11.07], [-4.92, 4.57, 11.07], [-5.39, 1.07, 11.27], [-7.85, 4.37, 11.27], [-7.44, 3.59, 12.62], [-4.98, 1.85, 12.62], [-5.74, 3.36, 12.62], [-8.2, 2.08, 12.62], [-7.85, 4.37, 13.96], [-5.39, 1.07, 13.96], [-4.92, 4.57, 14.15], [-7.38, 0.87, 14.15], [-7.38, 3.58, 15.74], [-4.92, 1.85, 15.74], [-5.39, 3.79, 15.93], [-7.85, 1.65, 15.93], [-7.44, 0.87, 17.27], [-4.98, 4.57, 17.27], [-5.74, 0.64, 17.27], [-8.2, 4.79, 17.27], [-7.85, 1.66, 18.61], [-5.4, 3.77, 18.6], [-4.94, 1.85, 18.83], [-7.4, 3.58, 18.83], [-7.41, 0.86, 20.4], [-4.93, 4.57, 20.36], [-5.41, 1.06, 20.58], [-7.87, 4.36, 20.58], [-7.48, 3.6, 21.96], [-5.01, 1.84, 21.96], [-5.75, 3.37, 21.91], [-8.21, 2.06, 21.95], [-7.85, 4.38, 23.3], [-5.41, 1.08, 23.3], [-4.89, 4.68, 23.19], [-7.34, 0.83, 23.38], [-0.76, 1.26, 44.63], [-7.93, 3.93, 44.54], [-1.47, 0.17, 42.87], [-7.21, 4.96, 42.78], [-9.31, 2.55, 43.43], [-5.46, 3.94, 41.81], [-3.18, 1.29, 41.77], [-8.08, 1.3, 41.82], [-0.53, 3.85, 41.78], [-6.74, 2.56, 40.39], [-1.87, 2.61, 40.43], [-4.31, 5.32, 40.41], [-0.57, 1.23, 39.14], [-8.07, 3.99, 39.09], [-3.16, 3.9, 39.07], [-5.47, 1.22, 39.0], [-1.85, 5.29, 37.74], [-6.79, 5.3, 37.74], [-9.24, 2.58, 37.73], [-5.48, 3.94, 36.45], [-3.15, 1.26, 36.41], [-8.08, 1.16, 36.39], [-0.56, 3.95, 36.34], [-6.77, 2.57, 35.06], [-1.87, 2.58, 35.06], [-4.32, 5.3, 35.05], [-0.56, 1.22, 33.77], [-8.07, 3.98, 33.72], [-3.16, 3.88, 33.7], [-5.48, 1.23, 33.66], [-1.85, 5.29, 32.38], [-6.79, 5.3, 32.38], [-9.24, 2.58, 32.37], [-5.46, 3.95, 31.08], [-3.17, 1.27, 31.04], [-8.08, 1.16, 31.0], [-0.56, 3.94, 30.95], [-6.73, 2.57, 29.75], [-1.88, 2.58, 29.71], [-4.29, 5.29, 29.7], [-0.56, 1.32, 28.33], [-8.05, 3.84, 28.28], [-3.18, 3.88, 28.32], [-5.42, 1.24, 28.26], [-1.53, 5.06, 27.22], [-7.12, 0.16, 27.35], [-9.33, 2.65, 26.73], [-8.11, 1.11, 25.67], [-0.95, 3.75, 25.52]], "relaxed_positions_A": [[-2.37, 3.49, 6.66], [-9.75, 1.95, 6.65], [-0.47, 3.79, 6.57], [-2.93, 1.64, 6.57], [-2.53, 0.88, 7.92], [-0.07, 4.56, 7.92], [-0.81, 0.65, 7.94], [-3.27, 4.79, 7.94], [-2.92, 1.65, 9.3], [-0.46, 3.79, 9.29], [-9.83, 1.85, 9.52], [-2.45, 3.58, 9.52], [-2.46, 0.87, 11.07], [-0.0, 4.57, 11.07], [-0.47, 1.07, 11.27], [-2.93, 4.37, 11.27], [-2.52, 3.59, 12.62], [-0.06, 1.85, 12.62], [-0.82, 3.36, 12.62], [-3.28, 2.08, 12.62], [-2.93, 4.37, 13.96], [-0.47, 1.07, 13.96], [-0.0, 4.57, 14.15], [-2.46, 0.87, 14.15], [-2.46, 3.58, 15.74], [-0.0, 1.85, 15.74], [-0.47, 3.79, 15.93], [-2.93, 1.65, 15.93], [-2.52, 0.87, 17.27], [-0.06, 4.57, 17.27], [-0.82, 0.64, 17.27], [-3.28, 4.79, 17.27], [-2.94, 1.66, 18.61], [-0.47, 3.79, 18.62], [0.0, 1.86, 18.82], [-2.46, 3.58, 18.81], [-2.46, 0.87, 20.36], [-0.01, 4.58, 20.41], [-0.47, 1.08, 20.59], [-2.92, 4.37, 20.58], [-2.53, 3.6, 21.96], [-0.08, 1.84, 21.97], [-0.82, 3.38, 21.96], [-3.28, 2.08, 21.93], [-2.97, 4.38, 23.3], [-0.48, 1.06, 23.31], [-9.76, 4.61, 23.44], [-2.38, 0.78, 23.2], [-7.29, 3.49, 6.66], [-4.83, 1.95, 6.65], [-5.39, 3.79, 6.57], [-7.85, 1.64, 6.57], [-7.45, 0.88, 7.92], [-4.99, 4.56, 7.92], [-5.73, 0.65, 7.94], [-8.19, 4.79, 7.94], [-7.84, 1.65, 9.3], [-5.38, 3.79, 9.29], [-4.91, 1.85, 9.52], [-7.37, 3.58, 9.52], [-7.38, 0.87, 11.07], [-4.92, 4.57, 11.07], [-5.39, 1.07, 11.27], [-7.85, 4.37, 11.27], [-7.44, 3.59, 12.62], [-4.98, 1.85, 12.62], [-5.74, 3.36, 12.62], [-8.2, 2.08, 12.62], [-7.85, 4.37, 13.96], [-5.39, 1.07, 13.96], [-4.92, 4.57, 14.15], [-7.38, 0.87, 14.15], [-7.38, 3.58, 15.74], [-4.92, 1.85, 15.74], [-5.39, 3.79, 15.93], [-7.85, 1.65, 15.93], [-7.44, 0.87, 17.27], [-4.98, 4.57, 17.27], [-5.74, 0.64, 17.27], [-8.2, 4.79, 17.27], [-7.85, 1.65, 18.62], [-5.4, 3.78, 18.61], [-4.93, 1.85, 18.81], [-7.39, 3.59, 18.82], [-7.39, 0.86, 20.38], [-4.92, 4.57, 20.36], [-5.39, 1.07, 20.59], [-7.86, 4.36, 20.59], [-7.46, 3.59, 21.97], [-4.99, 1.84, 21.96], [-5.75, 3.36, 21.92], [-8.21, 2.06, 21.95], [-7.83, 4.35, 23.32], [-5.38, 1.08, 23.32], [-4.87, 4.66, 23.19], [-7.31, 0.8, 23.3], [-0.77, 1.26, 44.6], [-7.94, 3.94, 44.5], [-1.48, 0.17, 42.84], [-7.22, 4.96, 42.74], [-9.32, 2.55, 43.4], [-5.47, 3.94, 41.77], [-3.19, 1.29, 41.73], [-8.09, 1.3, 41.78], [-0.55, 3.85, 41.75], [-6.75, 2.56, 40.36], [-1.88, 2.61, 40.4], [-4.32, 5.32, 40.37], [-0.58, 1.23, 39.1], [-8.08, 3.99, 39.06], [-3.17, 3.9, 39.03], [-5.48, 1.22, 38.96], [-1.86, 5.29, 37.71], [-6.8, 5.3, 37.7], [-9.25, 2.58, 37.7], [-5.49, 3.94, 36.42], [-3.16, 1.26, 36.37], [-8.1, 1.17, 36.35], [-0.57, 3.95, 36.3], [-6.78, 2.58, 35.03], [-1.88, 2.58, 35.02], [-4.33, 5.3, 35.02], [-0.57, 1.23, 33.73], [-8.08, 3.98, 33.69], [-3.18, 3.88, 33.67], [-5.49, 1.23, 33.62], [-1.86, 5.29, 32.34], [-6.8, 5.3, 32.34], [-9.25, 2.58, 32.33], [-5.48, 3.95, 31.07], [-3.18, 1.27, 31.03], [-8.08, 1.17, 30.98], [-0.58, 3.94, 30.93], [-6.74, 2.59, 29.69], [-1.9, 2.56, 29.65], [-4.31, 5.29, 29.67], [-0.56, 1.31, 28.32], [-8.06, 3.84, 28.25], [-3.18, 3.89, 28.31], [-5.44, 1.24, 28.25], [-1.5, 5.07, 27.15], [-7.16, 0.17, 27.3], [-9.35, 2.65, 26.67], [-8.16, 1.09, 25.62], [-1.01, 3.72, 25.47]], "largest_force_eV_per_A": 0.038}, "notes_on_the_results": {"warnings": ["ZnGa₂S₄'s bare levels, and so the dipole, are those of its partly filled plane, and may be far from a real surface's. So may the line-up, where the crystals hardly bond."]}, "run_times": ["structure search with the learned potential PET-MAD and D3 (145 atoms): 552 s on 16 vCPUs (AMD EPYC).", "r²SCAN+rVV10 potentials and edges of a bulk crystal in our DFT code, 2 runs (7 to 12 atoms): 5 s each on 16 vCPUs (AMD EPYC).", "HSE06 band edges of a bulk crystal in our DFT code, 2 runs (7 to 12 atoms): 9 to 12 s each on 16 vCPUs (AMD EPYC).", "r²SCAN+rVV10 relaxation of a slab in our DFT code, 3 runs (49 to 145 atoms): 37 to 1,290 s each on 16 vCPUs (AMD EPYC, Intel Xeon).", "r²SCAN+rVV10 single point of a slab in our DFT code, 3 runs (49 to 145 atoms): 15 to 105 s each on 16 vCPUs (AMD EPYC)."]}